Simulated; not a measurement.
{"formula": "AuSe2", "space_group": "Pma2", "property": "plasma frequency and Fermi velocity", "method": {"name": "r²SCAN", "program": "The DFT code and BoltzTraP2 26.3.1", "known_error": "In our tests on 28 metals, its plasma frequencies missed the measured ones by 13% in the median and were mostly too high, most of all in the magnets Fe and FeSn, at 1.7 and 2.6 times the measured."}, "notes": ["BoltzTraP2 interpolated the bands from 462 irreducible k-points. The sums over the Fermi surface are at 300 K, without spin–orbit coupling. The plasma frequency is Drude's, unscreened. All electrons are taken to have one mean free path λ, which isn't calculated. Correlations that make electrons heavier are left out."], "caution": "Some of these results are doubtful; see the notes after them.", "structure": {"cell": {"a": 15.699, "b": 8.274, "c": 4.389}, "sites": [["Au", "2a", 0, 0, 0], ["Au", "2c", 0.25, 0.2894, 0.1711], ["Au", "4d", 0.1264, 0.6498, 0.5864], ["Se", "2c", 0.25, 0.5877, 0.2377], ["Se", "2c", 0.25, 0.9909, 0.1667], ["Se", "4d", 0.0059, 0.7012, 0.9535], ["Se", "4d", 0.1186, 0.3492, 0.6431], ["Se", "4d", 0.1292, 0.9493, 0.5111]], "relaxed_in": "r²SCAN", "starting_structure": "a guess, made by putting other elements into another crystal's structure, and relaxing or resizing it with learned potentials"}, "values": {"plasma_frequency_eV": 0.6, "rms_fermi_velocity_1e5_m_per_s": 2.78, "resistivity_times_mean_free_path_1e-16_ohm_m2": 422, "lowest_plasma_frequency_eV": 0.55, "highest_plasma_frequency_eV": 0.63, "resistivity_times_mean_free_path_along_best_axis_1e-16_ohm_m2": 399, "resistivity_times_mean_free_path_along_worst_axis_1e-16_ohm_m2": 448}, "ground_state": {"method": "r²SCAN", "program": "dft", "energy_above_hull_meV_per_atom": 34, "magnetic_order": "none"}, "notes_on_the_results": {"notes": ["The plasma frequency is 0.63 eV along a, 0.61 along c and 0.55 along b, with a root mean square of 0.60. On their own k-mesh, these sums have 0.042 states per eV and atom at the Fermi level.", "The resistivity times λ is 399 × 10⁻¹⁶ Ω m² along c, 423 along a and 448 along b, with a harmonic mean of 422.", "In this method it has few carriers, whose number rests on a slight overlap of the bands, so these figures are only rough."]}, "run_times": {"this_property": ["r²SCAN single point with band energies, 7 runs (24 atoms, 80 k-points): from 53 s (bands at 38 k-points) to 7.3 min (bands at 320 k-points) on 16 vCPUs (Intel Xeon), summing to 29 min.", "BoltzTraP2, band interpolation and Boltzmann transport, 4 runs (24 atoms, 6 bands): from 2 s (38 irreducible k-points) to 2 s (462 irreducible k-points) on 4 vCPUs (AMD EPYC), summing to 8 s.", "Together these used 7.9 vCPU-hours."]}}